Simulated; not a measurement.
{"material": "Cmcm HfSi₂(010) on Cmcm AgCuS(010)", "family": "metals on semiconductors and insulators", "design": {"substrate": "AgCuS", "film": "HfSi2", "fit": 1}, "method": "One abrupt interface between two stoichiometric slabs in vacuum, at 0 K, with the film strained to the substrate. Indices are on the axes of each space group's standard setting. Each crystal was relaxed beforehand in r²SCAN+rVV10 in VASP. The learned potential PET-MAD ranked its faces and endings, and with D3 chose the arrangement, and but for magnetic metals and some other magnets set the film's thinning and inner displacements and each slab's far face, which DFT holds as they are. r²SCAN+rVV10 in our DFT code (PAW, 480 eV, dipole correction) relaxed up to 6 Å on each side of the interface, and the same atoms of each slab alone, for up to three pairs of endings. The values are those of the pair with the highest work of separation less the cost of its two cuts, which is the potential's less what the bare slabs gain in DFT. Band edges are those of the unstrained bulk crystals in HSE06, plus any spin–orbit shift from r²SCAN in VASP, lined up by the atoms' potentials in each slab's middle, and followed to the interface along any field there.", "check_against_measurements": {"summary": "The barriers were compared with published measurements on 249 pairs, whatever face was measured and with a pair's two barriers related by its measured gap, and were 0.45 eV off for electrons and 0.53 for holes (root mean square), with the largest misses on wide gaps. Their differences between two substrates under one metal beat predicting none, though for electrons only narrowly without the gaps of over 5 eV, but those between two metals on one substrate didn't: they were 0.44 eV off against 0.38, though 70% of those measured at 0.2 eV or more had the right sign. The works were compared with those of 62 pairs, mostly from liquid drops on ceramics or glass and then raised by 28% (the median by which the solid metals' calculated surface energies exceed their liquids' measured surface tensions), and were 0.76 J/m² too high on average, most of all on nitrides, SiC and diamond, and their differences were worse than predicting none (1.04 against 0.54 J/m²). The dipole is unchecked. Where two metals' barriers were calculated to differ by 0.65 eV or more, the measured difference was typically a third of that, so a ranking of metals is the calculation's, and may not hold in real contacts. The 25 electron barriers that were calculated at 0.6 eV or less, with 1.5 eV or more for holes, were 0.5 eV too low on average. About a fifth of the library was added after this comparison: most of its magnets, ordered alloys and semimetals, every crystal of over 24 atoms, and those with Pr, Nd or a noble gas. Eleven electron barriers with those metals, seven of them Cr's, were then 0.77 eV off, or 0.43 without Cr on BN, which was 2.2 eV too low. Three more were stopped unfinished.", "properties": {"electron barrier": {"bar": "missed, with an error in a change of substrate of 0.63 eV, against a bar of 0.40 and 1.31 for predicting no change", "least_change_taken_as_resolved": "0.65 eV"}, "hole barrier": {"bar": "missed, with an error in a change of substrate of 0.80 eV, against a bar of 0.40 and 1.71 for predicting no change", "least_change_taken_as_resolved": "0.8 eV"}}, "failed": {"a barrier's change between two metals on one substrate": "an error of 0.44 eV, against a bar of 0.40 and 0.38 for predicting no change", "work of separation": "an error in a change of 1.04 J/m², against a bar of 0.45 and 0.54 for predicting no change"}}, "known_limit": "Against measurements of liquid metals on crystals with a gap, this method's works of separation did worse than predicting no change. They are those of ideal, clean faces, and can be many times the measured ones, above all on diamond, SiC and nitrides.", "warnings": ["Nothing tests how far the two crystals would react in time, or whether this interface could be grown. Other faces, endings or oxygen contents can give very different values."], "caution": "Some of these results are doubtful; see the notes after them.", "substrate": {"formula": "AgCuS", "space_group": "Cmcm", "lattice_lengths_A": [3.934, 6.718, 8.112], "face": "(010)", "cells_in_the_ending": 1, "outer_planes_before_relaxing": "S, Ag₂Cu at 1.3 Å, Cu at 1.6 Å, S at 2.7 Å", "on_the_relaxed_bare_face": "each element's outermost atom lies at a depth of 0.0 Å for S, 1.0 Å for Cu and 1.3 Å for Ag", "hse06_gap_eV": 1.13, "r2scan_rvv10_gap_without_spin_orbit_coupling_eV": 0.47, "spin_orbit_coupling_included": true, "bare_ionisation_energy_eV": 5.86, "bare_electron_affinity_eV": 4.73}, "film": {"formula": "HfSi2", "space_group": "Cmcm", "lattice_lengths_A": [3.649, 14.542, 3.638], "face": "(010)", "cells_in_the_ending": 1, "outer_planes_before_relaxing": "Hf, Si at 0.8 Å, Si at 2.3 Å", "on_the_relaxed_bare_face": "each element's outermost atom lies at a depth of 0.0 Å for Si and 1.2 Å for Hf", "note": "The lattice lengths are the unstrained crystal's, and the bare levels the strained film's.", "bare_work_function_eV": 4.29}, "fit": "5 cells of HfSi₂(010) on 2 of AgCuS(010), with [10-2] along [100], in 63.8 Å² and 144 atoms; the film is strained by −0.5% and −3.4% in the plane and +1.8% along its normal", "values": {"electron_barrier_eV": 0.77, "hole_barrier_eV": 0.35, "work_of_separation_J_per_m2": 2.19, "shortest_distance_across_A": 2.4, "interface_dipole_eV": -1.22}, "standard_errors": {"electron_barrier_eV": 0.2, "hole_barrier_eV": 0.2, "interface_dipole_eV": 0.2}, "definitions": {"electron_barrier_eV": "The substrate's conduction edge less the Fermi level.", "hole_barrier_eV": "The Fermi level less the substrate's valence edge.", "work_of_separation_J_per_m2": "The energy to part the interface into two relaxed slabs, with the film still strained.", "shortest_distance_across_A": "The shortest distance between an atom of the substrate and one of the film.", "interface_dipole_eV": "How far joining raises the film's levels against the substrate's, from where a common vacuum level puts them.", "standard_errors": "Rough allowances for tied endings, a field in a slab, charge in r²SCAN's bands or a semimetal's gap on the k-mesh. They aren't statistical, and leave out the method's own error."}, "search": ["the learned potential PET-MAD, with D3's dispersion, relaxed 30 placings of 3 pairs of endings, and has a work of separation of 2.33 J/m² for this one", "AgCuS ends, before relaxing and in one cell of its face, in S, Ag₂Cu at 1.3 Å, Cu at 1.6 Å, S at 2.7 Å", "HfSi₂ ends, before relaxing and in one cell of its face, in Hf, Si at 0.8 Å, Si at 2.3 Å"], "other_endings": ["in the same DFT with HfSi₂ ending in Si, Hf at 0.8 Å, Si₂ at 2.9 Å, which ranks 0.36 J/m² behind: electron barrier 0.72 eV, hole barrier 0.41 eV, dipole −1.09 eV and work of separation 1.66 J/m², with a bare work function of 4.36 eV for HfSi₂ and Si–S nearest across (its joined cell's furthest atom, of Ag, moved 2.51 Å; less sure, for charge in r²SCAN's own bands, a rearranged joined cell, a rearranged bare slab and the start of a reaction or of mixing)", "in the same DFT with HfSi₂ ending in Si₂, Hf at 2.1 Å, Si at 2.9 Å, which ranks 0.79 J/m² behind: electron barrier 0.67 eV, hole barrier 0.46 eV, dipole +0.01 eV and work of separation 1.40 J/m², with a bare work function of 5.41 eV for HfSi₂ and Si–S nearest across (its joined cell's furthest atom, of Ag, moved 2.03 Å; less sure, for charge in r²SCAN's own bands, a rearranged joined cell, a rearranged bare slab and the start of a reaction or of mixing)"], "bonding": "shortest distance across 2.40 Å (Si–Cu, the film's atom first); contacts within 1.17 times their covalent radii and 0.7 Å of both atoms' shortest: Si–Cu 1.6 per nm² at 2.40 Å, Hf–S 6.3 per nm² at 2.53–2.73 Å, Si–Ag 6.3 per nm² at 2.60–2.89 Å, Hf–Ag 11.0 per nm² at 2.85–3.22 Å, Hf–Cu 6.3 per nm² at 2.88–3.14 Å", "structure": {"cell_A": [[7.868, 0.0, 0.0], [0.0, 8.112, 0.0], [0.0, 0.0, 50.4]], "symbols": "S Cu Ag Ag Cu S S Cu Ag Ag Cu S S Cu Ag Ag Cu S S Cu Ag Ag Cu S S Cu Ag Ag Cu S S Cu Ag Ag Cu S S Cu Ag Ag Cu S S Cu Ag Ag Cu S S Cu Ag Ag Cu S S Cu Ag Ag Cu S S Cu Ag Ag Cu S S Cu Ag Ag Cu S S Cu Ag Ag Cu S S Cu Ag Ag Cu S Si Si Hf Si Si Hf Si Si Hf Si Si Hf Si Si Hf Si Si Hf Si Si Hf Si Si Hf Si Si Hf Si Si Hf Si Si Hf Si Si Hf Si Si Hf Si Si Hf Si Si Hf Si Si Hf Si Si Hf Si Si Hf Si Si Hf Si Si Hf", "substrate_atoms": 84, "positions_from_the_learned_potential_A": [[0.01, 6.08, 6.78], [1.98, 6.08, 7.84], [0.01, 4.11, 8.2], [0.01, 8.04, 8.2], [1.97, 2.01, 8.73], [3.94, 2.03, 9.48], [1.97, 6.08, 10.18], [3.94, 6.08, 11.26], [1.97, 4.08, 11.58], [1.97, 8.08, 11.6], [3.93, 2.02, 11.81], [1.97, 2.03, 12.9], [3.93, 6.08, 13.54], [1.97, 6.08, 14.62], [0.0, 4.06, 14.9], [0.0, 0.0, 14.9], [1.97, 2.03, 15.17], [0.0, 2.03, 16.26], [1.97, 6.08, 16.9], [0.0, 6.08, 17.98], [1.97, 4.06, 18.26], [1.97, 0.0, 18.26], [0.0, 2.03, 18.53], [1.97, 2.03, 19.62], [0.0, 6.08, 20.26], [1.97, 6.08, 21.34], [0.0, 4.06, 21.62], [0.0, 0.0, 21.62], [1.97, 2.03, 21.89], [0.0, 2.03, 22.98], [1.97, 6.08, 23.61], [0.04, 5.88, 24.77], [2.01, 3.92, 24.85], [1.84, 7.98, 25.17], [7.85, 2.0, 25.25], [1.94, 1.96, 26.37], [7.22, 5.89, 26.97], [1.52, 5.7, 26.91], [0.03, 4.64, 29.22], [1.68, 7.17, 29.07], [1.75, 1.79, 28.67], [7.56, 0.78, 29.07], [3.95, 6.08, 6.78], [5.91, 6.08, 7.84], [3.95, 4.11, 8.2], [3.94, 8.04, 8.2], [5.91, 2.01, 8.73], [0.0, 2.03, 9.48], [5.91, 6.08, 10.18], [0.01, 6.08, 11.26], [5.91, 4.08, 11.58], [5.9, 8.08, 11.6], [7.87, 2.02, 11.81], [5.9, 2.03, 12.9], [7.87, 6.08, 13.54], [5.9, 6.08, 14.62], [3.93, 4.06, 14.9], [3.93, 0.0, 14.9], [5.9, 2.03, 15.17], [3.93, 2.03, 16.26], [5.9, 6.08, 16.9], [3.93, 6.08, 17.98], [5.9, 4.06, 18.26], [5.9, 0.0, 18.26], [3.93, 2.03, 18.53], [5.9, 2.03, 19.62], [3.93, 6.08, 20.26], [5.9, 6.08, 21.34], [3.93, 4.06, 21.62], [3.93, 0.0, 21.62], [5.9, 2.03, 21.89], [3.93, 2.03, 22.98], [5.9, 6.08, 23.61], [3.96, 6.04, 24.61], [5.84, 4.01, 24.94], [6.03, 7.93, 25.36], [3.94, 1.95, 25.3], [5.92, 2.05, 26.38], [3.73, 5.87, 26.83], [5.47, 5.33, 28.45], [2.76, 4.35, 28.82], [4.54, 7.91, 28.2], [6.23, 2.67, 28.63], [4.01, 2.13, 29.16], [1.05, 3.9, 43.62], [6.57, 3.08, 43.6], [7.35, 4.7, 41.44], [0.27, 2.27, 40.74], [0.27, 6.32, 39.16], [1.05, 3.89, 38.36], [1.84, 5.51, 36.25], [7.35, 4.7, 36.24], [0.24, 6.32, 34.13], [1.03, 3.87, 33.35], [7.35, 4.73, 31.76], [0.23, 2.24, 31.06], [2.63, 7.14, 43.62], [0.27, 6.32, 43.6], [1.05, 7.95, 41.44], [1.84, 5.51, 40.74], [1.84, 1.46, 39.16], [2.63, 7.14, 38.36], [3.42, 0.65, 36.25], [1.06, 7.95, 36.24], [1.85, 1.43, 34.16], [2.74, 7.1, 33.29], [1.09, 7.92, 31.86], [1.95, 5.5, 31.34], [4.2, 2.27, 43.62], [1.84, 1.46, 43.6], [2.63, 3.08, 41.44], [3.41, 0.65, 40.74], [3.41, 4.7, 39.16], [4.2, 2.27, 38.36], [4.99, 3.89, 36.25], [2.63, 3.08, 36.24], [3.43, 4.67, 34.15], [4.2, 2.25, 33.36], [2.61, 3.04, 31.83], [3.45, 0.6, 31.11], [5.77, 5.52, 43.62], [3.42, 4.7, 43.6], [4.2, 6.32, 41.44], [4.99, 3.89, 40.74], [4.99, 7.95, 39.16], [5.77, 5.51, 38.36], [6.56, 7.14, 36.25], [4.2, 6.32, 36.24], [5.01, 7.96, 34.16], [5.62, 5.62, 33.01], [4.2, 6.28, 30.22], [4.99, 3.82, 30.97], [7.35, 0.65, 43.62], [4.99, 7.95, 43.6], [5.77, 1.46, 41.44], [6.56, 7.14, 40.74], [6.56, 3.08, 39.16], [7.35, 0.65, 38.36], [0.27, 2.27, 36.25], [5.78, 1.46, 36.24], [6.54, 3.12, 34.12], [7.36, 0.65, 33.36], [5.77, 1.41, 31.85], [6.62, 7.19, 30.92]], "relaxed_positions_A": [[0.01, 6.08, 6.78], [1.98, 6.08, 7.84], [0.01, 4.11, 8.2], [0.01, 8.04, 8.2], [1.97, 2.01, 8.73], [3.94, 2.03, 9.48], [1.97, 6.08, 10.18], [3.94, 6.08, 11.26], [1.97, 4.08, 11.58], [1.97, 8.08, 11.6], [3.93, 2.02, 11.81], [1.97, 2.03, 12.9], [3.93, 6.08, 13.54], [1.97, 6.08, 14.62], [0.0, 4.06, 14.9], [0.0, 0.0, 14.9], [1.97, 2.03, 15.17], [0.0, 2.03, 16.26], [1.97, 6.08, 16.9], [0.0, 6.08, 17.98], [1.97, 4.06, 18.26], [1.97, 0.0, 18.26], [0.0, 2.03, 18.53], [1.97, 2.03, 19.62], [0.0, 6.08, 20.26], [1.97, 6.08, 21.34], [0.0, 4.06, 21.62], [0.0, 0.0, 21.62], [1.97, 2.03, 21.89], [0.0, 2.03, 22.98], [1.97, 6.08, 23.61], [0.04, 5.91, 24.82], [1.99, 3.95, 24.88], [1.85, 8.0, 25.14], [7.83, 1.99, 25.24], [1.91, 1.97, 26.35], [7.24, 5.96, 27.0], [1.53, 5.77, 26.95], [-0.0, 4.56, 29.22], [1.73, 7.2, 29.08], [1.67, 1.83, 28.65], [7.54, 0.77, 29.11], [3.95, 6.08, 6.78], [5.91, 6.08, 7.84], [3.95, 4.11, 8.2], [3.94, 8.04, 8.2], [5.91, 2.01, 8.73], [0.0, 2.03, 9.48], [5.91, 6.08, 10.18], [0.01, 6.08, 11.26], [5.91, 4.08, 11.58], [5.9, 8.08, 11.6], [7.87, 2.02, 11.81], [5.9, 2.03, 12.9], [7.87, 6.08, 13.54], [5.9, 6.08, 14.62], [3.93, 4.06, 14.9], [3.93, 0.0, 14.9], [5.9, 2.03, 15.17], [3.93, 2.03, 16.26], [5.9, 6.08, 16.9], [3.93, 6.08, 17.98], [5.9, 4.06, 18.26], [5.9, 0.0, 18.26], [3.93, 2.03, 18.53], [5.9, 2.03, 19.62], [3.93, 6.08, 20.26], [5.9, 6.08, 21.34], [3.93, 4.06, 21.62], [3.93, 0.0, 21.62], [5.9, 2.03, 21.89], [3.93, 2.03, 22.98], [5.9, 6.08, 23.61], [3.97, 6.05, 24.64], [5.85, 4.01, 24.9], [5.97, 7.92, 25.39], [3.92, 1.96, 25.29], [5.9, 2.08, 26.36], [3.74, 5.92, 26.85], [5.47, 5.29, 28.43], [2.72, 4.35, 28.85], [4.71, 7.92, 28.27], [6.18, 2.63, 28.64], [3.93, 2.09, 29.16], [1.06, 3.89, 43.71], [6.57, 3.08, 43.69], [7.35, 4.7, 41.53], [0.27, 2.26, 40.83], [0.27, 6.32, 39.25], [1.06, 3.89, 38.45], [1.84, 5.51, 36.34], [7.35, 4.7, 36.32], [0.25, 6.31, 34.2], [1.04, 3.87, 33.42], [7.35, 4.72, 31.82], [0.23, 2.26, 31.1], [2.63, 7.14, 43.71], [0.27, 6.32, 43.69], [1.06, 7.94, 41.53], [1.84, 5.51, 40.83], [1.84, 1.45, 39.25], [2.63, 7.13, 38.45], [3.42, 0.64, 36.34], [1.06, 7.94, 36.32], [1.86, 1.43, 34.23], [2.78, 7.07, 33.3], [1.11, 7.93, 31.94], [1.94, 5.51, 31.37], [4.2, 2.27, 43.71], [1.85, 1.45, 43.69], [2.63, 3.07, 41.53], [3.42, 0.64, 40.83], [3.42, 4.7, 39.25], [4.2, 2.26, 38.45], [4.99, 3.89, 36.34], [2.63, 3.08, 36.32], [3.42, 4.67, 34.23], [4.2, 2.25, 33.41], [2.62, 3.06, 31.88], [3.46, 0.59, 31.13], [5.78, 5.52, 43.71], [3.42, 4.7, 43.69], [4.2, 6.32, 41.53], [4.99, 3.89, 40.83], [4.99, 7.94, 39.25], [5.78, 5.51, 38.45], [6.57, 7.13, 36.34], [4.21, 6.32, 36.32], [5.02, 7.95, 34.24], [5.6, 5.62, 33.07], [4.22, 6.27, 30.22], [4.99, 3.81, 31.0], [7.35, 0.65, 43.71], [4.99, 7.94, 43.69], [5.78, 1.45, 41.53], [6.56, 7.13, 40.83], [6.56, 3.08, 39.25], [7.35, 0.64, 38.45], [0.27, 2.26, 36.34], [5.78, 1.45, 36.32], [6.53, 3.12, 34.19], [7.37, 0.66, 33.43], [5.77, 1.4, 31.92], [6.63, 7.18, 31.0]], "largest_force_eV_per_A": 0.046}, "notes_on_the_results": {"warnings": ["The Fermi level has reached r²SCAN's own valence band, whose carriers hold it back, so the barriers are less sure. The edges are read just behind the relaxed atoms.", "The joined cell has rearranged, moving an atom of Ag in AgCuS by 2.1 Å and an atom of Si in HfSi₂ by 1.6 Å, and another search could end elsewhere.", "The crystals have begun to react or mix, and the values include that. These atoms have lost at least half of their shortest bonds to their own crystal, and are bonded to the other: 1 Ag of AgCuS (from S to Si) and 1 Ag of AgCuS (from S to Hf).", "Alone, the slab of AgCuS has rearranged, moving an atom of Cu by 2.0 Å. Its bare levels are that slab's, and the work is measured against it.", "Alone, the slab of HfSi₂ has rearranged, moving an atom of Si by 1.8 Å, much as in the joined cell. Its bare levels are that slab's, and the work is measured against it."]}, "run_times": ["structure search with the learned potential PET-MAD and D3 (144 atoms): 219 s on 16 vCPUs (Intel Xeon).", "r²SCAN+rVV10 potentials and edges of a bulk crystal in our DFT code (6 atoms): 9 s on 16 vCPUs (AMD EPYC).", "HSE06 band edges of a bulk crystal in our DFT code (6 atoms): 13 s on 16 vCPUs (AMD EPYC).", "r²SCAN+rVV10 relaxation of a slab in our DFT code, 7 runs (60 to 144 atoms): 63 to 514 s each on 16 vCPUs (AMD EPYC, Intel Xeon).", "r²SCAN+rVV10 single point of a slab in our DFT code, 7 runs (60 to 144 atoms): 42 to 451 s each on 16 vCPUs (AMD EPYC, Intel Xeon)."]}